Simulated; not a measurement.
{"property": "segregation of a dopant, solute or vacancy to a planar fault", "host": "Ru", "host_structure": "hcp", "fault": "coherent twin boundary on (1 0 -1 1)", "guest": "Pb on a site of Ru", "series": ["Guests on sites of Ru at the coherent twin boundary on (1 0 -1 1) in hcp Ru"], "definition": "A segregation energy is that of the cell with the guest at a site, less that with it at the reference, 8.4 Å from the fault's middle. A negative one means that the fault binds the guest. The crystal is mirrored across the boundary.", "method": "r²SCAN, with plane waves and PAW, in a fixed periodic cell of 252 sites, in which the faults lie 19 Å apart and the guest 9.7 Å from its images. The learned potential PET-MAD, which knows no charge, relaxed 15 starts, with the guest or its neighbours pushed off each site. r²SCAN relaxed every atom, from each ideal site, keeping each start's symmetry. The plane waves faded out smoothly about a cutoff of 450 eV, with Gaussian smearing of 0.2 eV, and energies are taken to zero width. It was relaxed on 4×3×1 k-points, and its energy is on 7×6×1 (generalised). The DFT code's search for lower electronic states ran on each final structure, on the coarser mesh, and included magnetic ones. PBEsol and RPBE repeated the main sites as single points on r²SCAN's structures, at 360 and 360 eV. The structures were scaled by 0.996 for PBEsol and 1.011 for RPBE, which brings the pure host to that functional's own volume. There is no spin–orbit coupling, and no vibration or temperature. Neighbours are listed out to 3.22 Å, or to 1.22 times the nearest one's distance if that is more.", "known_errors": "These segregation energies haven't been checked against measurements. Wider or longer cells, or denser k-meshes, moved the energies of ten substitutional solutes in nonmagnetic elemental metals by 0.005 eV (5%) on average, and at most by 0.02. Larger cells weren't tried in compounds. A search with three times the starts and no symmetry changed one of 13 cases drawn at random, none of them an interstitial, by over 0.01 eV. That was Ni in TiN, by 0.06, which can leave its site in several directions. A metal's expansion is an estimate, corrected by the finer mesh's stress and a guessed stiffness, and can differ by 0.05 Å from its relaxed structure's.", "segregation_energy_on_the_tighter_site_in_the_fault's_middle_plane_eV": {"r2SCAN": -0.087, "PBEsol": -0.097, "RPBE": -0.077}, "agreement": "The methods agree on the sign. They span 0.02, or 23% of their mean size.", "lowest_site_near_the_fault": {"height_ang": 0.0, "segregation_energy_eV": {"r2SCAN": -0.293, "PBEsol": -0.308, "RPBE": -0.298}}, "sites": [{"height_ang": 0.0, "segregation_energy_eV": {"r2SCAN": -0.087, "PBEsol": -0.097, "RPBE": -0.077}, "r2SCAN": {"without_the_guest": {"neighbours_ang": "2 Ru at 2.526, 4 Ru at 2.610, 2 Ru at 2.617, 1 Ru at 2.623, 2 Ru at 2.704", "bader_charge_e": 0.0}, "neighbours_ang": "2 Ru at 2.650, 1 Ru at 2.709, 4 Ru at 2.715, 2 Ru at 2.726, 2 Ru at 2.757", "move_off_the_site_ang": 0.02, "bader_charge_e": 0.29, "segregation_on_the_coarser_mesh_eV": -0.118}}, {"height_ang": 0.0, "segregation_energy_eV": {"r2SCAN": -0.293, "PBEsol": -0.308, "RPBE": -0.298}, "r2SCAN": {"without_the_guest": {"neighbours_ang": "2 Ru at 2.617, 1 Ru at 2.623, 2 Ru at 2.704, 4 Ru at 2.726, 4 Ru at 2.886", "bader_charge_e": 0.0}, "neighbours_ang": "2 Ru at 2.688, 1 Ru at 2.693, 2 Ru at 2.796, 4 Ru at 2.829, 4 Ru at 2.961", "move_off_the_site_ang": 0.01, "bader_charge_e": 0.36, "segregation_on_the_coarser_mesh_eV": -0.334}}, {"height_ang": -1.89, "segregation_energy_eV": {"r2SCAN": -0.096}, "r2SCAN": {"without_the_guest": {"neighbours_ang": "3 Ru at 2.609, 1 Ru at 2.675, 2 Ru at 2.685, 2 Ru at 2.704, 2 Ru at 2.716, 2 Ru at 2.726", "bader_charge_e": -0.01}, "neighbours_ang": "1 Ru at 2.664, 2 Ru at 2.711, 2 Ru at 2.760, 3 Ru at 2.788, 2 Ru at 2.825, 2 Ru at 2.832", "move_off_the_site_ang": 0.09, "bader_charge_e": 0.33, "segregation_on_the_coarser_mesh_eV": -0.128}}, {"height_ang": -8.07, "segregation_energy_eV": {"r2SCAN": 0.011}, "r2SCAN": {"without_the_guest": {"neighbours_ang": "6 Ru at 2.642, 6 Ru at 2.705", "bader_charge_e": 0.0}, "neighbours_ang": "3 Ru at 2.738, 2 Ru at 2.745, 1 Ru at 2.753, 4 Ru at 2.786, 2 Ru at 2.792", "move_off_the_site_ang": 0.0, "bader_charge_e": 0.33, "segregation_on_the_coarser_mesh_eV": 0.007}}, {"height_ang": -8.41, "role": "the reference", "stands_at_eV": 0.0, "r2SCAN": {"without_the_guest": {"neighbours_ang": "6 Ru at 2.643, 4 Ru at 2.702, 2 Ru at 2.705", "bader_charge_e": 0.0}, "neighbours_ang": "3 Ru at 2.736, 2 Ru at 2.746, 1 Ru at 2.755, 4 Ru at 2.784, 2 Ru at 2.792", "move_off_the_site_ang": 0.0, "bader_charge_e": 0.34}}], "relaxation_volume_at_the_reference_from_the_cell's_pressure_r2SCAN_ang3": 8.3, "clean_fault_r2SCAN": {"energy_mJ_per_m2": 589, "expansion_along_the_normal_ang": 0.06, "volume_for_each_site_ang3": 13.55}, "perfect_crystal_r2SCAN": {"space_group": "P6_3/mmc (194)", "unstrained_cell_to_which_the_indices_refer": {"a_ang": 2.704, "b_ang": 2.704, "c_ang": 4.263, "alpha": 90.0, "beta": 90.0, "gamma": 120.0}, "bulk_modulus_at_fixed_shape_and_sites_GPa": 338}, "structures_r2SCAN": {"about": "The atoms are those nearest the guest, in Å from it, with z along the fault's normal.", "cell_ang": [[0.0, -9.727, 0.0], [9.465, 4.864, 0.0], [0.0, 0.0, 37.078]], "at_a_height_of_0.0_ang": ["Pb 0.000 0.000 0.000", "Ru 0.000 -1.165 -2.380", "Ru 0.000 -1.165 2.380", "Ru 0.000 2.709 0.000", "Ru 1.424 1.202 -1.975", "Ru 1.424 1.202 1.975", "Ru -1.424 1.202 -1.975", "Ru -1.424 1.202 1.975", "Ru 1.387 -2.347 0.000", "Ru -1.387 -2.347 0.000", "Ru 2.757 -0.021 0.000", "Ru -2.757 -0.021 0.000", "Ru 2.704 -1.122 -2.291", "Ru 2.704 -1.122 2.291", "Ru -2.704 -1.122 -2.291", "Ru -2.704 -1.122 2.291", "Ru -2.707 2.595 0.000", "Ru 2.707 2.595 0.000", "Ru 0.000 -3.692 -1.881", "Ru 0.000 -3.692 1.881", "Ru 1.359 0.002 -4.320", "Ru 1.359 0.002 4.320", "Ru -1.359 0.002 -4.320", "Ru -1.359 0.002 4.320", "Ru 0.000 2.262 -3.977", "Ru 0.000 2.262 3.977", "Ru -1.354 3.759 -2.282", "Ru -1.354 3.759 2.282", "Ru 1.354 3.759 -2.282", "Ru 1.354 3.759 2.282"], "at_the_reference": ["Pb 0.000 0.000 0.000", "Ru 0.000 -2.714 0.341", "Ru 1.393 2.328 0.362", "Ru -1.393 2.328 0.362", "Ru -1.392 -1.554 -1.785", "Ru 1.392 -1.554 -1.785", "Ru 0.000 1.177 2.491", "Ru 2.782 -0.001 0.007", "Ru -2.782 -0.001 0.007", "Ru -1.399 -1.144 2.120", "Ru 1.399 -1.144 2.120", "Ru 1.385 1.156 -2.132", "Ru -1.385 1.156 -2.132", "Ru -2.701 -2.615 0.339", "Ru 2.701 -2.615 0.339", "Ru 0.000 3.371 -1.717", "Ru 2.703 1.131 2.406", "Ru -2.703 1.131 2.406", "Ru 0.000 -0.379 -3.777", "Ru 0.000 -3.739 -2.061", "Ru 0.000 3.744 2.054", "Ru -1.359 -3.747 2.402", "Ru 1.359 -3.747 2.402", "Ru 4.063 2.258 0.348", "Ru -4.063 2.258 0.348", "Ru 2.703 3.390 -1.718", "Ru -2.703 3.390 -1.718", "Ru 1.357 0.007 4.464", "Ru -4.065 -1.503 -1.725", "Ru 4.065 -1.503 -1.725"]}, "run_times": ["r²SCAN relaxation of the perfect crystal, in the DFT code (2 atoms): 19 s on 8 vCPUs (AMD EPYC).", "a search of a boundary's structures on the learned potential PET-MAD (36 atoms): 39 s on 16 vCPUs (Intel Xeon).", "r²SCAN relaxation of a fault, with single points of it and of the perfect crystal, in the DFT code (36 atoms): 875 s on 16 vCPUs (AMD EPYC).", "a search of a guest's sites and forms on the learned potential PET-MAD (252 atoms): 100 s on 16 vCPUs (AMD EPYC).", "r²SCAN runs of the wide cell without a guest, in the DFT code, 2 runs (252 atoms): 748 to 3,319 s each on 16 vCPUs (Intel Xeon, Intel Xeon 6975P-C).", "r²SCAN relaxation and single point of a guest at one site, in the DFT code, 5 runs (252 atoms): 2,278 to 6,895 s each on 32 vCPUs (AMD EPYC, AMD EPYC 9755, Intel Xeon).", "PBEsol search for the perfect crystal's volume, in the DFT code (2 atoms): 7 s on 8 vCPUs (AMD EPYC).", "PBEsol single points on r²SCAN's structures, in the DFT code, 3 runs (252 atoms): 2,619 to 3,419 s each on 32 vCPUs (AMD EPYC 9755).", "RPBE search for the perfect crystal's volume, in the DFT code (2 atoms): 9 s on 8 vCPUs (AMD EPYC).", "RPBE single points on r²SCAN's structures, in the DFT code, 3 runs (252 atoms): 1,887 to 2,558 s each on 32 vCPUs (AMD EPYC 9755, Intel Xeon)."]}